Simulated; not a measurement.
{"formula": "Mg3Ga5", "space_group": "Cmcm", "property": "orbital make-up of the electronic states", "method": {"name": "r²SCAN, with Löwdin's projections of the states", "program": "our DFT code", "known_error": "In our tests on 61 crystals, our DFT code and VASP agreed within 0.05 eV on a centre and 1 point on a share nine times in ten, but another choice of orbitals often changes a share by 10 to 60% of itself, and typically moves a centre by 0.1 eV, or by 0.3 for an early metal's d and 0.7 for a metal's p."}, "notes": ["Our DFT code projects the states on free atoms' orbitals, made orthogonal by Löwdin's method, and our own script averages over energy, so counts and shares are approximate.", "A shell's centre is the mean energy of the middle 80% of its filled states, over all its element's atoms, and its marks are the means around their 10% and 90% points. Its count includes its share of the bonds, so a formally empty shell has one too.", "Energies are from the Fermi level, and states are counted down to −17 eV. A shell may have gaps between its marks, so its centre is a mean and needn't be a level. Weight in a distant band can pull a mark far out, and the centre too.", "Densities of states are of both spins, and are converged to about 5%, except beside narrow peaks and in dips. Those at the Fermi level are averaged over about 0.1 eV, so beside a steep edge they take in its tail.", "The rest of the states lies in shells that aren't named, such as most elements' outer s, or in no orbital, as between the atoms. Most metals' empty p shells aren't projected on, so their neighbours' counts and shares take in part of that weight."], "structure": {"cell": {"a": 4.145, "b": 9.392, "c": 15.629}, "sites": [["Mg", "4c", 0, 0.138, 0.25], ["Mg", "8f", 0, 0.4159, 0.1296], ["Ga", "4c", 0, 0.8497, 0.25], ["Ga", "8f", 0, 0.1314, 0.0251], ["Ga", "8f", 0, 0.2956, 0.6134]], "relaxed_in": "r²SCAN", "starting_structure": "a guess, made by putting other elements into another crystal's structure, and relaxing or resizing it with learned potentials"}, "values": {"filled_shells": {"Ga 4s": {"electrons_per_atom": 1.2, "centre_eV": -6.8, "lower_mark_eV": -10.1, "upper_mark_eV": -2.3}, "Ga 4p": {"electrons_per_atom": 2.6, "centre_eV": -3.52, "lower_mark_eV": -8.1, "upper_mark_eV": -0.9}}, "states_at_the_fermi_level_per_eV_per_atom": 0.22, "mean_states_per_eV_per_atom_in_ranges_from_the_fermi_level": {"−1.5 to 0 eV": 0.29, "−0.3 to 0 eV": 0.2, "0 to 0.3 eV": 0.29, "0 to 1.5 eV": 0.32}, "shares_at_the_fermi_level_percent": {"Ga 4p": 67, "Ga 4s": 17, "the rest": 16}, "states_at_the_fermi_level_per_eV_per_atom_of_its_element": {"Ga 4s": 0.06, "Ga 4p": 0.23}}, "ground_state": {"method": "r²SCAN", "program": "our DFT code", "energy_above_hull_meV_per_atom": 21, "magnetic_order": "none"}, "notes_on_the_results": {"notes": ["Within 1.5 eV of the Fermi level the density of states, per eV and atom and averaged over about 0.1 eV, is highest (0.44) at the lower end of that range. Within 1.5 eV of the Fermi level it is lowest (0.20) at −0.05 eV."]}, "run_times": {"this_property": ["Our DFT code, r²SCAN single point with density of states (16 atoms, 243 k-points, 1,445-point k-mesh for the density of states): 51 s on 16 vCPUs (AMD EPYC)."]}}